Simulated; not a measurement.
{"formula": "Ba5Sb2O10", "space_group": "Cmc2_1", "property": "Bader charges", "method": {"name": "r²SCAN, with Bader's analysis of the density", "program": "our DFT code", "known_error": "In our tests on over 100 crystals, our DFT code's and VASP's mean charges of an element differed by 0.01 e in the median, and by about 0.3 e at most, in perchlorates, where our DFT code's match a calculation with all the electrons."}, "notes": ["Sites are numbered by element in the order of the structure's list, and are given only where an element's atoms differ by 0.05 e or more.", "A Bader charge is not an oxidation state: in a salt it's usually smaller, and in an alloy it also counts how the atoms share the space.", "Our own script averages the atoms' charges, and gives any maximum of the density on a bond between two like atoms of a non-metal or metalloid to those atoms.", "The values leave out spin–orbit coupling.", "The remaining notes are on the crystal's structure and ground state.", "The gap in r²SCAN is typically 20 to 30% too narrow, by our tests."], "structure": {"cell": {"a": 6.085, "b": 10.578, "c": 18.121}, "sites": [["Ba", "4a", 0, 0.0019, 0], ["Ba", "4a", 0, 0.0066, 0.2619], ["Ba", "4a", 0, 0.3175, 0.1107], ["Ba", "4a", 0, 0.3294, 0.8813], ["Ba", "4a", 0, 0.3406, 0.6514], ["Sb", "4a", 0, 0.3304, 0.4596], ["Sb", "4a", 0, 0.3422, 0.3015], ["O", "4a", 0, 0.0682, 0.1305], ["O", "4a", 0, 0.1937, 0.3743], ["O", "4a", 0, 0.4806, 0.5205], ["O", "4a", 0, 0.4933, 0.7548], ["O", "8b", 0.2154, 0.4075, 0.3836], ["O", "8b", 0.2323, 0.2403, 0.5099], ["O", "8b", 0.2423, 0.2755, 0.2444]], "relaxed_in": "r²SCAN", "starting_structure": "a guess, made by putting other elements into another crystal's structure, and relaxing or resizing it with learned potentials"}, "values": {"mean_charges_e": {"Ba": 1.58, "Sb": 2.95, "O": -1.38}, "charges_of_unlike_sites_e": {"Ba1": 1.57, "Ba2": 1.57, "Ba3": 1.55, "Ba4": 1.63, "Ba5": 1.56, "O1": -1.45, "O2": -1.35, "O3": -1.38, "O4": -1.38, "O5": -1.36, "O6": -1.38, "O7": -1.38}, "mean_basin_volumes_Å3": {"Ba": 24.2, "Sb": 9.1, "O": 15.3}}, "ground_state": {"method": "r²SCAN", "program": "our DFT code", "energy_above_hull_meV_per_atom": 0, "magnetic_order": "none"}, "run_times": {"this_property": ["Our DFT code, r²SCAN single point with Bader charges (34 atoms, 72 k-points): 27 s on 16 vCPUs (AMD EPYC)."]}}